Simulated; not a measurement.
{"material": "C2/m TaSb₂(10-1) on P6₃/mmc MoS₂(0001)", "family": "metals on semiconductors and insulators", "design": {"substrate": "MoS2", "film": "TaSb2", "fit": 1}, "method": "One abrupt interface between two stoichiometric slabs in vacuum, at 0 K, with the film strained to the substrate. Indices are on the axes of each space group's standard setting. Each crystal was relaxed beforehand in r²SCAN+rVV10 in VASP. The learned potential PET-MAD ranked its faces and endings, and with D3 chose the arrangement, and but for magnetic metals and some other magnets set the film's thinning and inner displacements and each slab's far face, which DFT holds as they are. r²SCAN+rVV10 in our DFT code (PAW, 480 eV, dipole correction) relaxed up to 6 Å on each side of the interface, and the same atoms of each slab alone, for up to three pairs of endings. The values are those of the pair with the highest work of separation less the cost of its two cuts, which is the potential's less what the bare slabs gain in DFT. Band edges are those of the unstrained bulk crystals in HSE06, plus any spin–orbit shift from r²SCAN in VASP, lined up by the atoms' potentials in each slab's middle, and followed to the interface along any field there.", "check_against_measurements": {"summary": "The barriers were compared with published measurements on 249 pairs, whatever face was measured and with a pair's two barriers related by its measured gap, and were 0.45 eV off for electrons and 0.53 for holes (root mean square), with the largest misses on wide gaps. Their differences between two substrates under one metal beat predicting none, though for electrons only narrowly without the gaps of over 5 eV, but those between two metals on one substrate didn't: they were 0.44 eV off against 0.38, though 70% of those measured at 0.2 eV or more had the right sign. The works were compared with those of 62 pairs, mostly from liquid drops on ceramics or glass and then raised by 28% (the median by which the solid metals' calculated surface energies exceed their liquids' measured surface tensions), and were 0.76 J/m² too high on average, most of all on nitrides, SiC and diamond, and their differences were worse than predicting none (1.04 against 0.54 J/m²). The dipole is unchecked. Where two metals' barriers were calculated to differ by 0.65 eV or more, the measured difference was typically a third of that, so a ranking of metals is the calculation's, and may not hold in real contacts. The 25 electron barriers that were calculated at 0.6 eV or less, with 1.5 eV or more for holes, were 0.5 eV too low on average. About a fifth of the library was added after this comparison: most of its magnets, ordered alloys and semimetals, every crystal of over 24 atoms, and those with Pr, Nd or a noble gas. Eleven electron barriers with those metals, seven of them Cr's, were then 0.77 eV off, or 0.43 without Cr on BN, which was 2.2 eV too low. Three more were stopped unfinished.", "properties": {"electron barrier": {"bar": "missed, with an error in a change of substrate of 0.63 eV, against a bar of 0.40 and 1.31 for predicting no change", "least_change_taken_as_resolved": "0.65 eV"}, "hole barrier": {"bar": "missed, with an error in a change of substrate of 0.80 eV, against a bar of 0.40 and 1.71 for predicting no change", "least_change_taken_as_resolved": "0.8 eV"}}, "failed": {"a barrier's change between two metals on one substrate": "an error of 0.44 eV, against a bar of 0.40 and 0.38 for predicting no change", "work of separation": "an error in a change of 1.04 J/m², against a bar of 0.45 and 0.54 for predicting no change"}}, "known_limit": "Against measurements of liquid metals on crystals with a gap, this method's works of separation did worse than predicting no change. They are those of ideal, clean faces, and can be many times the measured ones, above all on diamond, SiC and nitrides.", "warnings": ["Nothing tests how far the two crystals would react in time, or whether this interface could be grown. Other faces, endings or oxygen contents can give very different values."], "caution": "Some of these results are doubtful; see the notes after them.", "substrate": {"formula": "MoS2", "space_group": "P6_3/mmc", "lattice_lengths_A": [3.175, 3.175, 12.402], "face": "(0001)", "cells_in_the_ending": 1, "outer_planes_before_relaxing": "S, Mo at 1.6 Å", "on_the_relaxed_bare_face": "each element's outermost atom lies at a depth of 0.0 Å for S and 1.6 Å for Mo", "hse06_gap_eV": 1.45, "r2scan_rvv10_gap_without_spin_orbit_coupling_eV": 1.01, "spin_orbit_coupling_included": true, "bare_ionisation_energy_eV": 5.73, "bare_electron_affinity_eV": 4.29}, "film": {"formula": "TaSb2", "space_group": "C2/m", "lattice_lengths_A": [10.245, 3.672, 8.328], "face": "(10-1)", "cells_in_the_ending": 1, "outer_planes_before_relaxing": "Sb, Sb at 0.7 Å, Ta at 1.3 Å, Ta at 1.9 Å", "on_the_relaxed_bare_face": "each element's outermost atom lies at a depth of 0.0 Å for Sb and 1.3 Å for Ta", "note": "The lattice lengths are the unstrained crystal's, and the bare levels the strained film's.", "bare_work_function_eV": 4.88}, "fit": "3 cells of TaSb₂(10-1) on 12 of MoS₂(0001), with [101] along [1-210], in 104.7 Å² and 198 atoms; the film is strained by +1.7% and −0.2% in the plane and −0.1% along its normal", "values": {"electron_barrier_eV": 0.78, "hole_barrier_eV": 0.67, "work_of_separation_J_per_m2": 0.3, "shortest_distance_across_A": 3.19, "interface_dipole_eV": -0.19}, "standard_errors": {}, "definitions": {"electron_barrier_eV": "The substrate's conduction edge less the Fermi level.", "hole_barrier_eV": "The Fermi level less the substrate's valence edge.", "work_of_separation_J_per_m2": "The energy to part the interface into two relaxed slabs, with the film still strained.", "shortest_distance_across_A": "The shortest distance between an atom of the substrate and one of the film.", "interface_dipole_eV": "How far joining raises the film's levels against the substrate's, from where a common vacuum level puts them."}, "search": ["the learned potential PET-MAD, with D3's dispersion, relaxed 32 placings, and has a work of separation of 0.40 J/m² for this one", "MoS₂ ends, before relaxing and in one cell of its face, in S, Mo at 1.6 Å", "TaSb₂ ends, before relaxing and in one cell of its face, in Sb, Sb at 0.7 Å, Ta at 1.3 Å, Ta at 1.9 Å"], "other_endings": [], "bonding": "shortest distance across 3.19 Å (Sb–S, the film's atom first); contacts within 1.17 times their covalent radii and 0.7 Å of both atoms' shortest: none", "structure": {"cell_A": [[-4.762, -8.248, 0.0], [9.524, -5.499, 0.0], [0.0, 0.0, 50.4]], "symbols": "S Mo S S Mo S S Mo S S Mo S S Mo S S Mo S S Mo S S Mo S S Mo S S Mo S S Mo S S Mo S S Mo S S Mo S S Mo S S Mo S S Mo S S Mo S S Mo S S Mo S S Mo S S Mo S S Mo S S Mo S S Mo S S Mo S S Mo S S Mo S S Mo S S Mo S S Mo S S Mo S S Mo S S Mo S S Mo S S Mo S S Mo S S Mo S S Mo S S Mo S S Mo S S Mo S S Mo S S Mo S S Mo S S Mo S S Mo S S Mo S Sb Sb Ta Ta Sb Sb Sb Sb Ta Ta Sb Sb Sb Sb Ta Ta Sb Sb Sb Sb Ta Ta Sb Sb Sb Sb Ta Ta Sb Sb Sb Sb Ta Ta Sb Sb Sb Sb Ta Ta Sb Sb Sb Sb Ta Ta Sb Sb Sb Sb Ta Ta Sb Sb", "substrate_atoms": 144, "positions_from_the_learned_potential_A": [[-0.0, -7.33, 7.56], [-1.59, -6.42, 9.11], [-0.0, -7.33, 10.67], [-1.59, -6.42, 13.72], [0.0, -7.33, 15.27], [-1.59, -6.42, 16.83], [0.0, -7.33, 19.92], [-1.59, -6.42, 21.48], [0.0, -7.33, 23.03], [-1.57, -6.42, 26.06], [0.01, -7.33, 27.63], [-1.58, -6.41, 29.18], [-1.59, -4.58, 7.56], [6.35, -9.16, 9.11], [-1.59, -4.58, 10.67], [6.35, -9.16, 13.72], [-1.59, -4.58, 15.27], [6.35, -9.16, 16.83], [-1.59, -4.58, 19.92], [6.35, -9.16, 21.48], [-1.59, -4.58, 23.03], [6.36, -9.17, 26.03], [-1.59, -4.59, 27.6], [6.35, -9.17, 29.13], [4.76, -10.08, 7.56], [3.17, -9.16, 9.11], [4.76, -10.08, 10.67], [3.17, -9.16, 13.72], [4.76, -10.08, 15.27], [3.17, -9.16, 16.83], [4.76, -10.08, 19.92], [3.17, -9.16, 21.48], [4.76, -10.08, 23.03], [3.17, -9.16, 26.06], [4.76, -10.08, 27.59], [3.19, -9.16, 29.18], [3.17, -7.33, 7.56], [1.59, -6.42, 9.11], [3.17, -7.33, 10.67], [1.59, -6.42, 13.72], [3.17, -7.33, 15.27], [1.59, -6.42, 16.83], [3.17, -7.33, 19.92], [1.59, -6.42, 21.48], [3.17, -7.33, 23.03], [1.59, -6.41, 26.06], [3.18, -7.33, 27.62], [1.6, -6.41, 29.18], [1.59, -4.58, 7.56], [-0.0, -3.67, 9.11], [1.59, -4.58, 10.67], [0.0, -3.67, 13.72], [1.59, -4.58, 15.27], [0.0, -3.67, 16.83], [1.59, -4.58, 19.92], [0.0, -3.67, 21.48], [1.59, -4.58, 23.03], [0.01, -3.67, 26.05], [1.6, -4.58, 27.62], [-0.01, -3.65, 29.13], [-0.0, -1.83, 7.56], [7.93, -6.42, 9.11], [-0.0, -1.83, 10.67], [7.94, -6.42, 13.72], [0.0, -1.83, 15.27], [7.94, -6.42, 16.83], [0.0, -1.83, 19.92], [7.94, -6.42, 21.48], [0.0, -1.83, 23.03], [7.95, -6.4, 26.03], [0.01, -1.82, 27.59], [7.95, -6.41, 29.14], [6.35, -7.33, 7.56], [4.76, -6.42, 9.11], [6.35, -7.33, 10.67], [4.76, -6.42, 13.72], [6.35, -7.33, 15.27], [4.76, -6.42, 16.83], [6.35, -7.33, 19.92], [4.76, -6.42, 21.48], [6.35, -7.33, 23.03], [4.76, -6.41, 26.05], [6.37, -7.34, 27.58], [4.79, -6.43, 29.14], [4.76, -4.58, 7.56], [3.17, -3.67, 9.11], [4.76, -4.58, 10.67], [3.17, -3.67, 13.72], [4.76, -4.58, 15.27], [3.17, -3.67, 16.83], [4.76, -4.58, 19.92], [3.17, -3.67, 21.48], [4.76, -4.58, 23.03], [3.18, -3.66, 26.06], [4.77, -4.58, 27.62], [3.18, -3.66, 29.19], [-1.59, -10.08, 7.56], [1.59, -0.92, 9.11], [-1.59, -10.08, 10.67], [1.59, -0.92, 13.72], [-1.59, -10.08, 15.27], [1.59, -0.92, 16.83], [-1.59, -10.08, 19.92], [1.59, -0.92, 21.48], [-1.59, -10.08, 23.03], [-3.15, -9.16, 26.05], [-1.58, -10.08, 27.63], [-3.18, -9.16, 29.16], [-3.18, -7.33, 7.56], [4.76, -11.91, 9.11], [-3.18, -7.33, 10.67], [4.76, -11.91, 13.72], [-3.17, -7.33, 15.27], [4.76, -11.91, 16.83], [-3.17, -7.33, 19.92], [4.76, -11.91, 21.48], [-3.17, -7.33, 23.03], [4.77, -11.91, 26.05], [-3.16, -7.33, 27.61], [4.77, -11.9, 29.15], [3.17, -12.83, 7.56], [6.35, -3.67, 9.11], [3.17, -12.83, 10.67], [6.35, -3.67, 13.72], [3.17, -12.83, 15.27], [6.35, -3.67, 16.83], [3.17, -12.83, 19.92], [6.35, -3.67, 21.48], [3.17, -12.83, 23.03], [1.59, -11.91, 26.06], [3.18, -12.82, 27.6], [1.6, -11.92, 29.17], [1.59, -10.08, 7.56], [-0.0, -9.16, 9.11], [1.59, -10.08, 10.67], [0.0, -9.16, 13.72], [1.59, -10.08, 15.27], [0.0, -9.16, 16.83], [1.59, -10.08, 19.92], [0.0, -9.16, 21.48], [1.59, -10.08, 23.03], [0.01, -9.16, 26.07], [1.59, -10.08, 27.62], [0.01, -9.16, 29.19], [-0.38, -6.19, 42.84], [-2.28, -9.49, 42.33], [0.29, -8.71, 41.42], [-1.39, -4.28, 40.88], [1.33, -3.23, 40.59], [-0.68, -6.72, 39.57], [-3.63, -8.16, 38.99], [-0.84, -3.32, 38.26], [1.8, -2.42, 37.69], [-1.42, -8.0, 37.01], [-1.95, -5.24, 36.48], [-0.76, -10.51, 35.74], [1.08, -3.68, 35.19], [-0.95, -7.17, 34.16], [1.76, -6.15, 33.9], [0.11, -1.7, 33.32], [-2.09, -9.14, 32.36], [0.76, -4.24, 32.04], [5.97, -9.86, 42.84], [4.07, -13.15, 42.33], [-2.88, -6.88, 41.42], [4.96, -7.95, 40.88], [7.68, -6.9, 40.59], [5.67, -10.39, 39.57], [2.72, -11.83, 38.99], [5.51, -6.98, 38.26], [8.15, -6.08, 37.69], [4.93, -11.67, 37.01], [4.41, -8.9, 36.48], [-3.93, -8.67, 35.75], [7.42, -7.34, 35.19], [5.4, -10.84, 34.14], [-1.42, -4.3, 33.88], [6.44, -5.36, 33.31], [4.24, -12.86, 32.39], [7.12, -7.87, 32.01], [2.8, -8.03, 42.84], [0.9, -11.32, 42.33], [3.47, -10.54, 41.42], [1.79, -6.11, 40.88], [4.5, -5.07, 40.59], [2.49, -8.55, 39.57], [-0.45, -10.0, 38.99], [2.34, -5.15, 38.26], [4.97, -4.25, 37.69], [1.75, -9.84, 37.01], [1.23, -7.08, 36.5], [2.42, -12.34, 35.75], [4.24, -5.49, 35.18], [2.23, -9.0, 34.16], [4.94, -7.97, 33.87], [3.28, -3.5, 33.28], [1.09, -10.99, 32.36], [3.91, -6.05, 32.03]], "relaxed_positions_A": [[-0.0, -7.33, 7.56], [-1.59, -6.42, 9.11], [-0.0, -7.33, 10.67], [-1.59, -6.42, 13.72], [0.0, -7.33, 15.27], [-1.59, -6.42, 16.83], [0.0, -7.33, 19.92], [-1.59, -6.42, 21.48], [0.0, -7.33, 23.03], [-1.57, -6.43, 26.05], [0.01, -7.33, 27.62], [-1.59, -6.41, 29.17], [-1.59, -4.58, 7.56], [6.35, -9.16, 9.11], [-1.59, -4.58, 10.67], [6.35, -9.16, 13.72], [-1.59, -4.58, 15.27], [6.35, -9.16, 16.83], [-1.59, -4.58, 19.92], [6.35, -9.16, 21.48], [-1.59, -4.58, 23.03], [6.35, -9.17, 26.02], [-1.59, -4.59, 27.59], [6.35, -9.17, 29.12], [4.76, -10.08, 7.56], [3.17, -9.16, 9.11], [4.76, -10.08, 10.67], [3.17, -9.16, 13.72], [4.76, -10.08, 15.27], [3.17, -9.16, 16.83], [4.76, -10.08, 19.92], [3.17, -9.16, 21.48], [4.76, -10.08, 23.03], [3.16, -9.16, 26.05], [4.76, -10.08, 27.58], [3.19, -9.17, 29.17], [3.17, -7.33, 7.56], [1.59, -6.42, 9.11], [3.17, -7.33, 10.67], [1.59, -6.42, 13.72], [3.17, -7.33, 15.27], [1.59, -6.42, 16.83], [3.17, -7.33, 19.92], [1.59, -6.42, 21.48], [3.17, -7.33, 23.03], [1.59, -6.41, 26.06], [3.18, -7.33, 27.61], [1.6, -6.41, 29.18], [1.59, -4.58, 7.56], [-0.0, -3.67, 9.11], [1.59, -4.58, 10.67], [0.0, -3.67, 13.72], [1.59, -4.58, 15.27], [0.0, -3.67, 16.83], [1.59, -4.58, 19.92], [0.0, -3.67, 21.48], [1.59, -4.58, 23.03], [0.01, -3.67, 26.04], [1.59, -4.58, 27.61], [-0.01, -3.65, 29.13], [-0.0, -1.83, 7.56], [7.93, -6.42, 9.11], [-0.0, -1.83, 10.67], [7.94, -6.42, 13.72], [0.0, -1.83, 15.27], [7.94, -6.42, 16.83], [0.0, -1.83, 19.92], [7.94, -6.42, 21.48], [0.0, -1.83, 23.03], [7.95, -6.41, 26.02], [0.01, -1.82, 27.58], [7.95, -6.41, 29.13], [6.35, -7.33, 7.56], [4.76, -6.42, 9.11], [6.35, -7.33, 10.67], [4.76, -6.42, 13.72], [6.35, -7.33, 15.27], [4.76, -6.42, 16.83], [6.35, -7.33, 19.92], [4.76, -6.42, 21.48], [6.35, -7.33, 23.03], [4.76, -6.41, 26.04], [6.37, -7.34, 27.57], [4.8, -6.43, 29.13], [4.76, -4.58, 7.56], [3.17, -3.67, 9.11], [4.76, -4.58, 10.67], [3.17, -3.67, 13.72], [4.76, -4.58, 15.27], [3.17, -3.67, 16.83], [4.76, -4.58, 19.92], [3.17, -3.67, 21.48], [4.76, -4.58, 23.03], [3.18, -3.66, 26.06], [4.77, -4.58, 27.61], [3.18, -3.67, 29.18], [-1.59, -10.08, 7.56], [1.59, -0.92, 9.11], [-1.59, -10.08, 10.67], [1.59, -0.92, 13.72], [-1.59, -10.08, 15.27], [1.59, -0.92, 16.83], [-1.59, -10.08, 19.92], [1.59, -0.92, 21.48], [-1.59, -10.08, 23.03], [-3.15, -9.16, 26.05], [-1.58, -10.08, 27.62], [-3.18, -9.16, 29.15], [-3.18, -7.33, 7.56], [4.76, -11.91, 9.11], [-3.18, -7.33, 10.67], [4.76, -11.91, 13.72], [-3.17, -7.33, 15.27], [4.76, -11.91, 16.83], [-3.17, -7.33, 19.92], [4.76, -11.91, 21.48], [-3.17, -7.33, 23.03], [4.77, -11.91, 26.03], [-3.17, -7.33, 27.6], [4.76, -11.91, 29.14], [3.17, -12.83, 7.56], [6.35, -3.67, 9.11], [3.17, -12.83, 10.67], [6.35, -3.67, 13.72], [3.17, -12.83, 15.27], [6.35, -3.67, 16.83], [3.17, -12.83, 19.92], [6.35, -3.67, 21.48], [3.17, -12.83, 23.03], [1.58, -11.9, 26.05], [3.18, -12.83, 27.58], [1.61, -11.92, 29.15], [1.59, -10.08, 7.56], [-0.0, -9.16, 9.11], [1.59, -10.08, 10.67], [0.0, -9.16, 13.72], [1.59, -10.08, 15.27], [0.0, -9.16, 16.83], [1.59, -10.08, 19.92], [0.0, -9.16, 21.48], [1.59, -10.08, 23.03], [0.0, -9.16, 26.07], [1.59, -10.08, 27.62], [0.01, -9.16, 29.18], [-0.36, -6.16, 43.01], [-2.26, -9.45, 42.5], [0.31, -8.68, 41.59], [-1.37, -4.25, 41.05], [1.34, -3.2, 40.76], [-0.67, -6.69, 39.74], [-3.61, -8.13, 39.16], [-0.82, -3.29, 38.43], [1.81, -2.38, 37.86], [-1.41, -7.97, 37.17], [-1.94, -5.21, 36.64], [-0.76, -10.51, 35.93], [1.08, -3.67, 35.34], [-0.95, -7.18, 34.32], [1.75, -6.16, 34.04], [0.1, -1.72, 33.46], [-2.1, -9.17, 32.56], [0.75, -4.24, 32.17], [5.99, -9.83, 43.01], [4.09, -13.12, 42.5], [-2.87, -6.84, 41.59], [4.98, -7.91, 41.05], [7.69, -6.87, 40.76], [5.68, -10.35, 39.74], [2.74, -11.8, 39.16], [5.53, -6.95, 38.43], [8.16, -6.05, 37.86], [4.94, -11.64, 37.17], [4.42, -8.88, 36.65], [-3.93, -8.68, 35.92], [7.42, -7.33, 35.33], [5.39, -10.85, 34.3], [-1.43, -4.31, 34.01], [6.43, -5.37, 33.46], [4.23, -12.87, 32.56], [7.12, -7.88, 32.14], [2.81, -7.99, 43.01], [0.91, -11.29, 42.5], [3.48, -10.51, 41.59], [1.8, -6.08, 41.05], [4.52, -5.03, 40.76], [2.51, -8.52, 39.74], [-0.44, -9.96, 39.16], [2.35, -5.12, 38.43], [4.99, -4.22, 37.86], [1.77, -9.8, 37.17], [1.24, -7.05, 36.66], [2.41, -12.34, 35.92], [4.24, -5.5, 35.33], [2.22, -9.01, 34.33], [4.94, -7.99, 34.01], [3.27, -3.53, 33.45], [1.07, -10.99, 32.57], [3.91, -6.07, 32.17]], "largest_force_eV_per_A": 0.055}, "notes_on_the_results": {"warnings": ["TaSb₂ has few states at its Fermi level, which its faces, strain or doping can therefore move, and it's calculated without spin–orbit coupling."]}, "run_times": ["structure search with the learned potential PET-MAD and D3 (198 atoms): 217 s on 16 vCPUs (AMD EPYC).", "r²SCAN+rVV10 potentials and edges of a bulk crystal in our DFT code (6 atoms): 5 s on 16 vCPUs (Intel Xeon).", "HSE06 band edges of a bulk crystal in our DFT code (6 atoms): 6 s on 16 vCPUs (AMD EPYC).", "r²SCAN+rVV10 relaxation of a slab in our DFT code, 3 runs (54 to 198 atoms): 114 to 762 s each on 16 vCPUs (Intel Xeon).", "r²SCAN+rVV10 single point of a slab in our DFT code, 2 runs (144 to 198 atoms): 269 to 550 s each on 60 vCPUs (Intel Xeon).", "r²SCAN+rVV10 single point of a slab in our DFT code (54 atoms): 103 s on 16 vCPUs (Intel Xeon)."]}